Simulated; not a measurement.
{"formula": "Y2Rh3Si5", "space_group": "Ibam", "property": "Bader charges", "method": {"name": "r²SCAN, with Bader's analysis of the density", "program": "our DFT code", "known_error": "In our tests on over 100 crystals, our DFT code's and VASP's mean charges of an element differed by 0.01 e in the median, and by about 0.3 e at most, in perchlorates, where our DFT code's match a calculation with all the electrons."}, "notes": ["Sites are numbered by element in the order of the structure's list, and are given only where an element's atoms differ by 0.05 e or more.", "A Bader charge is not an oxidation state: in a salt it's usually smaller, and in an alloy it also counts how the atoms share the space.", "Our own script averages the atoms' charges, and gives any maximum of the density on a bond between two like atoms of a non-metal or metalloid to those atoms.", "Electrons between the atoms, as in an electride, count as an atom's unless the density has a maximum there."], "structure": {"cell": {"a": 9.85, "b": 11.577, "c": 5.719}, "sites": [["Y", "8j", 0.2311, 0.3685, 0], ["Rh", "4a", 0, 0, 0.25], ["Rh", "8j", 0.1096, 0.6398, 0], ["Si", "4b", 0.5, 0, 0.25], ["Si", "8g", 0, 0.2222, 0.25], ["Si", "8j", 0.1568, 0.1056, 0]], "relaxed_in": "r²SCAN", "starting_structure": "a guess, made by putting other elements into another crystal's structure, and relaxing or resizing it with learned potentials"}, "values": {"mean_charges_e": {"Y": 1.74, "Rh": -1.38, "Si": 0.13}, "charges_of_unlike_sites_e": {"Rh1": -1.01, "Rh2": -1.56, "Si1": 0.36, "Si2": 0.11, "Si3": 0.03}, "mean_basin_volumes_Å3": {"Y": 14.6, "Rh": 20.1, "Si": 14.7}}, "ground_state": {"method": "r²SCAN", "program": "our DFT code", "energy_above_hull_meV_per_atom": 0, "magnetic_order": "none"}, "run_times": {"this_property": ["Our DFT code, r²SCAN single point with Bader charges (20 atoms, 288 k-points): 21 s on 16 vCPUs (AMD EPYC)."]}}